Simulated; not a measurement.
{"series": "Wet etching of B(OH)₂–OSi(OH)₃ by OH⁻", "what_changes": "the number of explicit waters", "about": "These values are gathered from the members' own records, and the series may have further members that aren't given here. A pair of members is compared in the methods that have both. The methods disagree on it if two put it in opposite orders, each by more than any stated margin, and it's otherwise too close to tell if one is within that margin. Signs are counted likewise. A percentage is null where the mean size is within the margin. Agreement between methods doesn't show that they're right.", "quantities": [{"quantity": "the free-energy barrier at 25 °C, in kJ/mol, as the largest rise from the separate reactants, their complex or an intermediate", "methods_and_checks": ["Each cluster is a free molecule, whose name gives the bond that breaks after a dash, or as atoms 1 and 2 of its SMILES, and one step's rate isn't a film's etch rate. The functionals' values are def2-TZVPD single points by PySCF 2.15.1, in SMD water unless another continuum is named, on B3LYP-D4's structures, which a learned potential proposed, and with B3LYP-D4's vibrations. Any CCSD(T) is Psi4 1.11's DLPNO, with MP2's correction to the basis limit and ωB97M-V's solvation. The separate reactants are the cluster alone, and the etchant with its waters, each at 1 mol/L but for water, which is pure. Every method's barrier is along the path whose top is the lowest found by ωB97M-V, though it may start from a minimum beside that path, and every method's highest free energy is on that same path, which needn't be the lowest by the other methods. These calculations missed their check against measurements. ωB97M-V's barriers are 13 kJ/mol (17%) off on average for molecules in water, and order 49 of 53 clearly different pairs rightly, but its differences are about as far off as the measured ones are large. Against films' etch rates it's 27 kJ/mol (30%) off for Si, Ge and their compounds, and 44 (54%) too low for metals' oxides. It orders only 24 of 35 clear pairs of films rightly, and wrongly makes nitride faster than silica in dilute HF, and Ge slower than Si in H₂O₂.", {"for": ["no further water molecules", "1 further water molecule"], "about": "The continuum alone hydrates a small ion too weakly, so with few waters the separate reactants lie too high, by tens of kJ/mol where there are none, and the levels above them are too low. The barrier can still be much higher, with so little water to carry a proton or hydrate the group that leaves."}, "Water's own path also runs in such a bath, so a barrier above water's doesn't mean that this etchant slows the step."], "members": [{"member": "no further water molecules", "note": "Associative.", "ωB97M-V": 53.4, "PBE0-D3(BJ)": 56.4, "r²SCAN-D4": 52.7, "LC-ωPBE-D3(BJ)": 59.9, "CCSD(T)": 55.4, "ωB97M-V in C-PCM": 61.0}, {"member": "1 further water molecule", "note": "Associative.", "ωB97M-V": 47.7, "PBE0-D3(BJ)": 51.6, "r²SCAN-D4": 46.4, "LC-ωPBE-D3(BJ)": 53.9, "CCSD(T)": 50.7, "ωB97M-V in C-PCM": 51.5}, {"member": "2 further water molecules", "note": "Associative.", "ωB97M-V": 48.8, "PBE0-D3(BJ)": 55.5, "r²SCAN-D4": 48.8, "LC-ωPBE-D3(BJ)": 56.1, "CCSD(T)": 51.8, "ωB97M-V in C-PCM": 52.9}, {"member": "3 further water molecules", "note": "Associative.", "ωB97M-V": 44.3, "PBE0-D3(BJ)": 46.6, "r²SCAN-D4": 41.6, "LC-ωPBE-D3(BJ)": 49.8, "CCSD(T)": 49.2, "ωB97M-V in C-PCM": 46.2}, {"member": "4 further water molecules", "note": "Associative.", "ωB97M-V": 40.8, "PBE0-D3(BJ)": 42.0, "r²SCAN-D4": 38.6, "LC-ωPBE-D3(BJ)": 44.2, "ωB97M-V in C-PCM": 44.2}, {"member": "6 further water molecules", "note": "Associative.", "ωB97M-V": 41.2, "PBE0-D3(BJ)": 41.2, "r²SCAN-D4": 37.9, "LC-ωPBE-D3(BJ)": 46.1, "ωB97M-V in C-PCM": 43.2}], "agreement": {"margin": 4.0, "all methods": {"on_each_member's_sign": {"agree": 6, "disagree": 0}, "on_each_pair's_order": {"agree": 8, "disagree": 0, "too_close_to_tell": 7}}, "PBE0-D3(BJ) against ωB97M-V": {"on_each_member's_sign": {"agree": 6, "disagree": 0}, "on_each_pair's_order": {"agree": 9, "disagree": 0, "too_close_to_tell": 6}, "mean_difference": 2.85, "mean_absolute_difference_as_percent_of_the_mean_size": 6.2, "mean_absolute_difference_in_changes_between_members_as_percent_of_their_mean_size": 47.4}, "r²SCAN-D4 against ωB97M-V": {"on_each_member's_sign": {"agree": 6, "disagree": 0}, "on_each_pair's_order": {"agree": 9, "disagree": 0, "too_close_to_tell": 6}, "mean_difference": -1.7, "mean_absolute_difference_as_percent_of_the_mean_size": 3.7, "mean_absolute_difference_in_changes_between_members_as_percent_of_their_mean_size": 26.2}, "LC-ωPBE-D3(BJ) against ωB97M-V": {"on_each_member's_sign": {"agree": 6, "disagree": 0}, "on_each_pair's_order": {"agree": 9, "disagree": 0, "too_close_to_tell": 6}, "mean_difference": 5.63, "mean_absolute_difference_as_percent_of_the_mean_size": 12.2, "mean_absolute_difference_in_changes_between_members_as_percent_of_their_mean_size": 28.0}, "ωB97M-V in C-PCM against ωB97M-V": {"on_each_member's_sign": {"agree": 6, "disagree": 0}, "on_each_pair's_order": {"agree": 10, "disagree": 0, "too_close_to_tell": 5}, "mean_difference": 3.8, "mean_absolute_difference_as_percent_of_the_mean_size": 8.3, "mean_absolute_difference_in_changes_between_members_as_percent_of_their_mean_size": 39.5}, "CCSD(T) against ωB97M-V": {"on_each_member's_sign": {"agree": 4, "disagree": 0}, "on_each_pair's_order": {"agree": 2, "disagree": 0, "too_close_to_tell": 4}, "mean_difference": 3.23, "mean_absolute_difference_as_percent_of_the_mean_size": 6.6, "mean_absolute_difference_in_changes_between_members_as_percent_of_their_mean_size": 30.6}}}, {"quantity": "the path's highest free energy above the separate reactants at 25 °C, in kJ/mol", "methods_and_checks": ["Each cluster is a free molecule, whose name gives the bond that breaks after a dash, or as atoms 1 and 2 of its SMILES, and one step's rate isn't a film's etch rate. The functionals' values are def2-TZVPD single points by PySCF 2.15.1, in SMD water unless another continuum is named, on B3LYP-D4's structures, which a learned potential proposed, and with B3LYP-D4's vibrations. Any CCSD(T) is Psi4 1.11's DLPNO, with MP2's correction to the basis limit and ωB97M-V's solvation. The separate reactants are the cluster alone, and the etchant with its waters, each at 1 mol/L but for water, which is pure. Every method's barrier is along the path whose top is the lowest found by ωB97M-V, though it may start from a minimum beside that path, and every method's highest free energy is on that same path, which needn't be the lowest by the other methods. These calculations missed their check against measurements. ωB97M-V's barriers are 13 kJ/mol (17%) off on average for molecules in water, and order 49 of 53 clearly different pairs rightly, but its differences are about as far off as the measured ones are large. Against films' etch rates it's 27 kJ/mol (30%) off for Si, Ge and their compounds, and 44 (54%) too low for metals' oxides. It orders only 24 of 35 clear pairs of films rightly, and wrongly makes nitride faster than silica in dilute HF, and Ge slower than Si in H₂O₂.", {"for": ["no further water molecules", "1 further water molecule"], "about": "The continuum alone hydrates a small ion too weakly, so with few waters the separate reactants lie too high, by tens of kJ/mol where there are none, and the levels above them are too low. The barrier can still be much higher, with so little water to carry a proton or hydrate the group that leaves."}, "Water's own path also runs in such a bath, so a barrier above water's doesn't mean that this etchant slows the step."], "members": [{"member": "no further water molecules", "ωB97M-V": -21.0, "PBE0-D3(BJ)": -18.9, "r²SCAN-D4": -25.5, "LC-ωPBE-D3(BJ)": -15.3, "CCSD(T)": -18.2, "ωB97M-V in C-PCM": -35.1}, {"member": "1 further water molecule", "ωB97M-V": -5.1, "PBE0-D3(BJ)": 0.2, "r²SCAN-D4": -7.0, "LC-ωPBE-D3(BJ)": 2.1, "CCSD(T)": -1.4, "ωB97M-V in C-PCM": -13.4}, {"member": "2 further water molecules", "ωB97M-V": 7.7, "PBE0-D3(BJ)": 13.9, "r²SCAN-D4": 6.1, "LC-ωPBE-D3(BJ)": 16.9, "CCSD(T)": 11.8, "ωB97M-V in C-PCM": 4.1}, {"member": "3 further water molecules", "ωB97M-V": 16.7, "PBE0-D3(BJ)": 17.7, "r²SCAN-D4": 10.5, "LC-ωPBE-D3(BJ)": 23.6, "CCSD(T)": 20.7, "ωB97M-V in C-PCM": 14.5}, {"member": "4 further water molecules", "ωB97M-V": 13.9, "PBE0-D3(BJ)": 14.4, "r²SCAN-D4": 8.8, "LC-ωPBE-D3(BJ)": 19.9, "ωB97M-V in C-PCM": 6.3}, {"member": "6 further water molecules", "ωB97M-V": 11.7, "PBE0-D3(BJ)": 11.1, "r²SCAN-D4": 3.5, "LC-ωPBE-D3(BJ)": 18.9, "ωB97M-V in C-PCM": 10.2}], "agreement": {"margin": 4.0, "all methods": {"on_each_member's_sign": {"agree": 4, "disagree": 0, "too_close_to_tell": 2}, "on_each_pair's_order": {"agree": 10, "disagree": 0, "too_close_to_tell": 5}}, "PBE0-D3(BJ) against ωB97M-V": {"on_each_member's_sign": {"agree": 5, "disagree": 0, "too_close_to_tell": 1}, "on_each_pair's_order": {"agree": 10, "disagree": 0, "too_close_to_tell": 5}, "mean_difference": 2.42, "mean_absolute_difference_as_percent_of_the_mean_size": 20.6, "mean_absolute_difference_in_changes_between_members_as_percent_of_their_mean_size": 19.8}, "r²SCAN-D4 against ωB97M-V": {"on_each_member's_sign": {"agree": 5, "disagree": 0, "too_close_to_tell": 1}, "on_each_pair's_order": {"agree": 11, "disagree": 0, "too_close_to_tell": 4}, "mean_difference": -4.58, "mean_absolute_difference_as_percent_of_the_mean_size": 36.1, "mean_absolute_difference_in_changes_between_members_as_percent_of_their_mean_size": 18.6}, "LC-ωPBE-D3(BJ) against ωB97M-V": {"on_each_member's_sign": {"agree": 5, "disagree": 0, "too_close_to_tell": 1}, "on_each_pair's_order": {"agree": 11, "disagree": 0, "too_close_to_tell": 4}, "mean_difference": 7.03, "mean_absolute_difference_as_percent_of_the_mean_size": 55.5, "mean_absolute_difference_in_changes_between_members_as_percent_of_their_mean_size": 8.6}, "ωB97M-V in C-PCM against ωB97M-V": {"on_each_member's_sign": {"agree": 6, "disagree": 0}, "on_each_pair's_order": {"agree": 11, "disagree": 0, "too_close_to_tell": 4}, "mean_difference": -6.22, "mean_absolute_difference_as_percent_of_the_mean_size": 49.0, "mean_absolute_difference_in_changes_between_members_as_percent_of_their_mean_size": 34.2}, "CCSD(T) against ωB97M-V": {"on_each_member's_sign": {"agree": 3, "disagree": 0, "too_close_to_tell": 1}, "on_each_pair's_order": {"agree": 6, "disagree": 0}, "mean_difference": 3.65, "mean_absolute_difference_as_percent_of_the_mean_size": 28.9, "mean_absolute_difference_in_changes_between_members_as_percent_of_their_mean_size": 3.3}}}]}